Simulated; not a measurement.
{"property": "segregation of a dopant, solute or vacancy to a planar fault", "host": "GaSb", "host_structure": "zinc-blende", "fault": "intrinsic stacking fault on (1 1 1)", "guest": "Si on a site of Sb, at a charge of −1", "series": ["Guests on sites of Sb at the intrinsic stacking fault on (1 1 1) in zinc-blende GaSb"], "definition": "A segregation energy is that of the cell with the guest at a site, less that with it at the reference, 13.7 Å from the fault's middle. A negative one means that the fault binds the guest. The cell has a uniform background of opposite charge, and no free carriers. The record is for this charge alone, which needn't be the stable one. The fault is polar: in r²SCAN an electron's potential energy steps by −0.018 eV across it, as the height rises towards the cation face. So a negative guest lies 0.018 eV higher anywhere below the fault, until free carriers screen the step. Its energies are shifted to count from the crystal on the other side, with the repeated cell's own field taken out. Every method takes r²SCAN's step, so they agree more than they otherwise would.", "method": "r²SCAN, with plane waves and PAW, in a fixed periodic cell of 192 sites, in which the faults lie 28 Å apart and the guest 15.0 Å from its images. The learned potential PET-MAD, which knows no charge, relaxed 20 starts, with the guest or its neighbours pushed off each site. r²SCAN relaxed every atom, from each ideal site, shaken and without symmetry. The plane waves faded out smoothly about a cutoff of 360 eV, with Gaussian smearing of 0.01 eV, and energies are taken to zero width. The k-mesh was 2×2×1, shifted off Γ. The DFT code's search for lower electronic states ran on each final structure, and included magnetic ones. HSE06 and PBEsol repeated the main sites as single points on r²SCAN's structures, at 300 and 300 eV. The structures were scaled by 0.997 for PBEsol, which brings the pure host to that functional's own volume. There is no spin–orbit coupling, and no vibration or temperature. Neighbours are listed out to 3.24 Å, or to 1.22 times the nearest one's distance if that is more.", "known_errors": "No segregation energy has been checked against a measurement. Wider or longer cells moved ten guests' energies by 0.003 eV (3%) on average, and at most by 0.019. A search with about three times the starts, and harder shakes, changed one of 32 cases drawn at random by over 0.01 eV: an interstitial H, by 0.08. None of those guests had a lone pair.", "segregation_energy_on_the_site_nearest_the_fault's_middle_eV": {"r2SCAN": 0.066, "HSE06": 0.057, "PBEsol": 0.062}, "agreement": "The methods agree on the sign. They span 0.009, or 15% of their mean size.", "lowest_site_near_the_fault": {"height_ang": -4.0, "segregation_energy_eV": {"r2SCAN": 0.034, "HSE06": 0.031, "PBEsol": 0.034}}, "sites": [{"height_ang": -0.45, "segregation_energy_eV": {"r2SCAN": 0.066, "HSE06": 0.057, "PBEsol": 0.062}, "r2SCAN": {"without_the_guest": {"stacking": "hexagonal", "neighbours_ang": "3 Ga at 2.658, 1 Ga at 2.670", "bader_charge_e": -0.39}, "neighbours_ang": "3 Ga at 2.428, 1 Ga at 2.441", "move_off_the_site_ang": 0.01, "bader_charge_e": -0.18, "gap_on_a_mesh_that_misses_the_band_edges_eV": 0.98}}, {"height_ang": 3.12, "segregation_energy_eV": {"r2SCAN": 0.041, "HSE06": 0.035, "PBEsol": 0.036}, "r2SCAN": {"without_the_guest": {"stacking": "hexagonal", "neighbours_ang": "3 Ga at 2.656, 1 Ga at 2.669", "bader_charge_e": -0.38}, "neighbours_ang": "3 Ga at 2.428, 1 Ga at 2.442", "move_off_the_site_ang": 0.0, "bader_charge_e": -0.18, "gap_on_a_mesh_that_misses_the_band_edges_eV": 1.0}}, {"height_ang": -4.0, "segregation_energy_eV": {"r2SCAN": 0.034, "HSE06": 0.031, "PBEsol": 0.034}, "r2SCAN": {"without_the_guest": {"stacking": "cubic", "neighbours_ang": "4 Ga at 2.656", "bader_charge_e": -0.38}, "neighbours_ang": "4 Ga at 2.427", "move_off_the_site_ang": 0.0, "bader_charge_e": -0.18, "gap_on_a_mesh_that_misses_the_band_edges_eV": 1.0}}, {"height_ang": -11.08, "segregation_energy_eV": {"r2SCAN": 0.018}, "r2SCAN": {"without_the_guest": {"stacking": "cubic", "neighbours_ang": "4 Ga at 2.655", "bader_charge_e": -0.38}, "neighbours_ang": "4 Ga at 2.426", "move_off_the_site_ang": 0.0, "bader_charge_e": -0.18, "gap_on_a_mesh_that_misses_the_band_edges_eV": 1.06}}, {"height_ang": 13.74, "role": "the reference", "stands_at_eV": 0.0, "r2SCAN": {"without_the_guest": {"stacking": "cubic", "neighbours_ang": "4 Ga at 2.655", "bader_charge_e": -0.38}, "neighbours_ang": "4 Ga at 2.426", "move_off_the_site_ang": 0.0, "bader_charge_e": -0.18, "gap_on_a_mesh_that_misses_the_band_edges_eV": 1.09}}], "clean_fault_r2SCAN": {"energy_mJ_per_m2": 48.8, "expansion_along_the_normal_ang": 0.031, "volume_for_each_site_ang3": 28.86}, "perfect_crystal_r2SCAN": {"space_group": "F-43m (216)", "unstrained_cell_to_which_the_indices_refer": {"a_ang": 6.132, "b_ang": 6.132, "c_ang": 6.132, "alpha": 90.0, "beta": 90.0, "gamma": 90.0}, "bulk_modulus_at_fixed_shape_and_sites_GPa": 54, "unstrained_gap_eV": 0.42}, "structures_r2SCAN": {"about": "The atoms are those nearest the guest, in Å from it, with z along the fault's normal.", "cell_ang": [[13.009, -7.511, 0.0], [0.0, 15.021, 0.0], [0.0, 0.0, 28.356]], "at_a_height_of_-0.45_ang": ["Si 0.000 0.000 0.000", "Ga 1.982 1.145 0.810", "Ga -0.001 -2.290 0.809", "Ga -1.984 1.144 0.809", "Ga 0.000 0.001 -2.441", "Sb 4.285 0.013 0.003", "Sb 2.154 3.705 0.003", "Sb -2.132 -3.718 0.003", "Sb 2.131 -3.719 0.003", "Sb -4.286 0.013 0.003", "Sb -2.155 3.705 0.003", "Sb 0.001 -2.480 3.504", "Sb -2.148 1.241 3.504", "Sb 2.151 1.241 3.504", "Sb 2.130 1.229 -3.528", "Sb 0.000 -2.459 -3.528", "Sb -2.130 1.230 -3.528", "Ga 0.002 0.001 4.445"], "at_the_reference": ["Si 0.000 0.000 0.000", "Ga -1.983 -1.145 0.803", "Ga 0.000 0.000 -2.426", "Ga 0.001 2.291 0.803", "Ga 1.984 -1.145 0.803", "Sb -2.154 -1.244 3.482", "Sb 2.130 1.230 -3.501", "Sb 0.000 2.487 3.482", "Sb 2.154 -1.243 3.482", "Sb 0.000 -2.460 -3.502", "Sb -2.130 1.230 -3.502", "Sb -2.155 -3.706 0.011", "Sb 2.132 3.719 0.010", "Sb 4.287 -0.013 0.011", "Sb 2.155 -3.706 0.011", "Sb -4.287 -0.013 0.010", "Sb -2.132 3.719 0.011"]}, "run_times": ["r²SCAN relaxation of the perfect crystal, in the DFT code (2 atoms): 9 s on 8 vCPUs (AMD EPYC).", "r²SCAN relaxation of a fault, with single points of it and of the perfect crystal, in the DFT code, 2 runs (16 to 28 atoms): 70 to 165 s each on 16 vCPUs (AMD EPYC).", "a search of a guest's sites and forms on the learned potential PET-MAD (192 atoms): 115 s on 16 vCPUs (AMD EPYC).", "r²SCAN runs of the wide cell without a guest, in the DFT code, 2 runs (192 atoms): 72 to 234 s each on 16 vCPUs (AMD EPYC, Intel Xeon).", "r²SCAN relaxation and single point of a guest at one site, in the DFT code, 5 runs (192 atoms): 480 to 1,142 s each on 16 vCPUs (AMD EPYC, Intel Xeon, Intel Xeon 6975P-C).", "HSE06 single points on r²SCAN's structures, in the DFT code (192 atoms): 97 s on one H100.", "PBEsol search for the perfect crystal's volume, in the DFT code (2 atoms): 5 s on 8 vCPUs (AMD EPYC).", "PBEsol single points on r²SCAN's structures, in the DFT code, 4 runs (192 atoms): 258 to 722 s each on 16 vCPUs (AMD EPYC, AMD EPYC 9755, Intel Xeon)."]}